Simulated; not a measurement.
{"series": "Core-level shifts of the host's atoms around a guest on a site of Ga next to a vacancy of O in β-Ga₂O₃", "what_changes": "the guest and the charge, and with them at times the shape or the kind of site", "about": "These values are gathered from the members' own records, and the series may have further members that aren't given here. A pair of members is compared in the methods that have both. The methods disagree on it if two put it in opposite orders, each by more than any stated margin, and it's otherwise too close to tell if one is within that margin. Signs are counted likewise. A percentage is null where the mean size is within the margin. Agreement between methods doesn't show that they're right.", "quantities": [{"quantity": "the O 1s shift of any O that is bonded to H, or else of the defect's own O, or else of the one whose bonds it changes most, or if our count of bonds finds none, of the one within 5.5 Å that has the largest initial-state shift, against its own site in the perfect crystal (or, if it's on none, the mean of the sites), in eV", "methods_and_checks": ["Each is a ΔSCF shift in VASP, with a whole core hole, on r²SCAN's structure in a cell of 170 sites, and is positive for a higher binding energy. A small v is a vacancy. This method missed its lab check: r²SCAN's shifts of hosts' atoms were a mean 56% off those measured for the same bonds at surfaces, at interfaces and in films, mostly too large at charged defects and too small at neutral ones, and its shifts of guests were 89% off. That of Si–H in silicon had the wrong sign, and no metal's line was checked."], "members": [{"member": "Be_Ga–v_O(+1)", "note": "The O is on or near a site of its own, 1.6 Å from the nearest part of the defect, and has 1 Be at 1.58 Å and 3 Ga at 2.05 to 2.06 Å. The empty site of O is of kind 3 of 3, which has 3 Ga at 1.84 to 1.94 Å in the perfect crystal. The site of Ga that holds Be is of kind 1 of 2, which has 4 O at 1.84 to 1.87 Å in the perfect crystal.", "r²SCAN": 0.01, "HSE06": 0.0, "PBEsol": 0.0}, {"member": "Be_Ga–v_O(-1)", "note": "The O is on or near a site of its own, 1.6 Å from the nearest part of the defect, and has 1 Be at 1.61 Å and 3 Ga at 1.88 to 2.14 Å. The empty site of O is of kind 2 of 3, which has 3 Ga at 1.84 to 1.94 Å in the perfect crystal. The site of Ga that holds Be is of kind 2 of 2, which has 6 O at 1.94 to 2.07 Å in the perfect crystal.", "r²SCAN": -0.18, "HSE06": -0.19, "PBEsol": -0.21}, {"member": "Ca_Ga–v_O(+1)", "note": "The O is on or near a site of its own, 2.2 Å from the nearest part of the defect, and has 2 Ga at 1.80 to 1.89 Å and 1 Ca at 2.17 Å. The empty site of Ga is of kind 1 of 2, which has 4 O at 1.84 to 1.87 Å in the perfect crystal. The empty site of O is of kind 3 of 3, which has 3 Ga at 1.84 to 1.94 Å in the perfect crystal. The site of Ga that holds Ca is of kind 2 of 2, which has 6 O at 1.94 to 2.07 Å in the perfect crystal. Another O's initial-state shift in r²SCAN is the other way, +0.93 eV against this one's -0.59.", "r²SCAN": -0.49, "HSE06": -0.5, "PBEsol": -0.44}, {"member": "Ca_Ga–v_O(-1)", "note": "The O is on or near a site of its own, 2.2 Å from the nearest part of the defect, and has 2 Ga at 1.80 to 1.90 Å and 1 Ca at 2.20 Å. The empty site of O is of kind 2 of 3, which has 3 Ga at 1.84 to 1.94 Å in the perfect crystal. The site of Ga that holds Ca is of kind 2 of 2, which has 6 O at 1.94 to 2.07 Å in the perfect crystal.", "r²SCAN": -1.0, "HSE06": -1.02, "PBEsol": -0.96}, {"member": "Ge_Ga–v_O(+1)", "note": "The O is on or near a site of its own, 1.8 Å from the nearest part of the defect, and has 1 Ge at 1.84 Å and 2 Ga at 1.88 to 2.00 Å. The empty site of O is of kind 2 of 3, which has 3 Ga at 1.84 to 1.94 Å in the perfect crystal. The site of Ga that holds Ge is of kind 1 of 2, which has 4 O at 1.84 to 1.87 Å in the perfect crystal.", "r²SCAN": 0.52, "HSE06": 0.54, "PBEsol": 0.49}, {"member": "In_Ga–v_O(0)", "note": "The O is on or near a site of its own, 2.1 Å from the nearest part of the defect, and has 2 Ga at 1.90 to 1.91 Å and 1 In at 2.08 Å. The empty site of O is of kind 2 of 3, which has 3 Ga at 1.84 to 1.94 Å in the perfect crystal. The site of Ga that holds In is of kind 1 of 2, which has 4 O at 1.84 to 1.87 Å in the perfect crystal.", "r²SCAN": -0.71, "HSE06": -0.72, "PBEsol": -0.66}, {"member": "Li_Ga–v_O(-2)", "note": "The O is on or near a site of its own, 2.0 Å from the nearest part of the defect, and has 2 Ga at 1.79 to 1.87 Å and 1 Li at 1.96 Å. The empty site of O is of kind 2 of 3, which has 3 Ga at 1.84 to 1.94 Å in the perfect crystal. The site of Ga that holds Li is of kind 2 of 2, which has 6 O at 1.94 to 2.07 Å in the perfect crystal.", "r²SCAN": -1.53, "HSE06": -1.57, "PBEsol": -1.48}, {"member": "Li_Ga–v_O(0)", "note": "The O is on or near a site of its own, 1.8 Å from the nearest part of the defect, and has 2 Ga at 1.78 to 1.85 Å and 1 Li at 1.79 Å. The empty site of O is of kind 3 of 3, which has 3 Ga at 1.84 to 1.94 Å in the perfect crystal. The site of Ga that holds Li is of kind 1 of 2, which has 4 O at 1.84 to 1.87 Å in the perfect crystal. Another O's initial-state shift in r²SCAN is the other way, +0.68 eV against this one's -1.37.", "r²SCAN": -1.3, "HSE06": -1.33, "PBEsol": -1.26}, {"member": "Mg_Ga–v_O(+1)", "note": "The O is on or near a site of its own, 1.9 Å from the nearest part of the defect, and has 2 Ga at 1.81 Å and 1 Mg at 1.91 Å. The empty site of O is of kind 1 of 3, which has 4 Ga at 1.87 to 2.08 Å in the perfect crystal. The site of Ga that holds Mg is of kind 2 of 2, which has 6 O at 1.94 to 2.08 Å in the perfect crystal. Another O's initial-state shift in r²SCAN is the other way, +1.06 eV against this one's -0.46.", "r²SCAN": -0.25, "HSE06": -0.27, "PBEsol": -0.23}, {"member": "Mg_Ga–v_O(-1)", "note": "The O is on or near a site of its own, 2.0 Å from the nearest part of the defect, and has 2 Ga at 1.81 to 1.91 Å and 1 Mg at 1.97 Å. The empty site of O is of kind 2 of 3, which has 3 Ga at 1.84 to 1.94 Å in the perfect crystal. The site of Ga that holds Mg is of kind 2 of 2, which has 6 O at 1.94 to 2.07 Å in the perfect crystal.", "r²SCAN": -0.77, "HSE06": -0.8, "PBEsol": -0.76}, {"member": "Sn_Ga–v_O(+1)", "note": "The O is on or near a site of its own, 2.0 Å from the nearest part of the defect, and has 2 Ga at 1.84 to 1.94 Å and 1 Sn at 2.05 Å. The empty site of O is of kind 3 of 3, which has 3 Ga at 1.84 to 1.94 Å in the perfect crystal. The site of Ga that holds Sn is of kind 1 of 2, which has 4 O at 1.84 to 1.87 Å in the perfect crystal.", "r²SCAN": -0.06, "HSE06": -0.08, "PBEsol": -0.07}, {"member": "Zn_Ga–v_O(+1)", "note": "The O is on or near a site of its own, 1.8 Å from the nearest part of the defect, and has 2 Ga at 1.82 to 1.90 Å and 1 Zn at 1.84 Å. The empty site of O is of kind 3 of 3, which has 3 Ga at 1.84 to 1.94 Å in the perfect crystal. The site of Ga that holds Zn is of kind 1 of 2, which has 4 O at 1.84 to 1.87 Å in the perfect crystal. Another O's initial-state shift in r²SCAN is the other way, +0.92 eV against this one's -0.05.", "r²SCAN": -0.1, "HSE06": -0.12, "PBEsol": -0.07}, {"member": "Zn_Ga–v_O(-1)", "note": "The O is on or near a site of its own, 2.1 Å from the nearest part of the defect, and has 3 Ga at 1.85 to 2.03 Å and 1 Zn at 2.06 Å. The empty site of O is of kind 2 of 3, which has 3 Ga at 1.84 to 1.94 Å in the perfect crystal. The site of Ga that holds Zn is of kind 2 of 2, which has 6 O at 1.94 to 2.07 Å in the perfect crystal.", "r²SCAN": -0.57, "HSE06": -0.58, "PBEsol": -0.54}], "agreement": {"margin": 0.1, "all methods": {"on_each_member's_sign": {"agree": 10, "disagree": 0, "too_close_to_tell": 3}, "on_each_pair's_order": {"agree": 71, "disagree": 0, "too_close_to_tell": 7}}, "HSE06 against r²SCAN": {"on_each_member's_sign": {"agree": 10, "disagree": 0, "too_close_to_tell": 3}, "on_each_pair's_order": {"agree": 72, "disagree": 0, "too_close_to_tell": 6}, "mean_difference": -0.0162, "mean_absolute_difference_as_percent_of_the_mean_size": 3.3, "mean_absolute_difference_in_changes_between_members_as_percent_of_their_mean_size": 2.3}, "PBEsol against r²SCAN": {"on_each_member's_sign": {"agree": 10, "disagree": 0, "too_close_to_tell": 3}, "on_each_pair's_order": {"agree": 71, "disagree": 0, "too_close_to_tell": 7}, "mean_difference": 0.0185, "mean_absolute_difference_as_percent_of_the_mean_size": 5.3, "mean_absolute_difference_in_changes_between_members_as_percent_of_their_mean_size": 5.2}}}, {"quantity": "the Ga 2p shift of the defect's own Ga, or else of the one whose bonds it changes most, or if our count of bonds finds none, of the one within 5.5 Å that has the largest initial-state shift, against its own site in the perfect crystal (or, if it's on none, the mean of the sites), in eV", "methods_and_checks": ["Each is a ΔSCF shift in VASP, with a whole core hole, on r²SCAN's structure in a cell of 170 sites, and is positive for a higher binding energy. A small v is a vacancy. This method missed its lab check: r²SCAN's shifts of hosts' atoms were a mean 56% off those measured for the same bonds at surfaces, at interfaces and in films, mostly too large at charged defects and too small at neutral ones, and its shifts of guests were 89% off. That of Si–H in silicon had the wrong sign, and no metal's line was checked."], "members": [{"member": "Be_Ga–v_O(+1)", "note": "The Ga is on or near a site of its own, 2.2 Å from the nearest part of the defect, and has 5 O at 1.89 to 2.02 Å. The empty site of O is of kind 3 of 3, which has 3 Ga at 1.84 to 1.94 Å in the perfect crystal. The site of Ga that holds Be is of kind 1 of 2, which has 4 O at 1.84 to 1.87 Å in the perfect crystal.", "r²SCAN": 0.86, "HSE06": 0.9, "PBEsol": 0.85}, {"member": "Be_Ga–v_O(-1)", "note": "The Ga is on or near a site of its own, 1.6 Å from the nearest part of the defect, and has 3 O at 1.90 to 1.95 Å and 1 Ga at 2.43 Å. The empty site of O is of kind 2 of 3, which has 3 Ga at 1.84 to 1.94 Å in the perfect crystal. The site of Ga that holds Be is of kind 2 of 2, which has 6 O at 1.94 to 2.07 Å in the perfect crystal.", "r²SCAN": -0.78, "HSE06": -0.82, "PBEsol": -0.73}, {"member": "Ca_Ga–v_O(+1)", "note": "The Ga is part of the defect itself, on no site of Ga's own or sharing one, and has 5 O at 1.83 to 2.31 Å. The empty site of Ga is of kind 1 of 2, which has 4 O at 1.84 to 1.87 Å in the perfect crystal. The empty site of O is of kind 3 of 3, which has 3 Ga at 1.84 to 1.94 Å in the perfect crystal. The site of Ga that holds Ca is of kind 2 of 2, which has 6 O at 1.94 to 2.07 Å in the perfect crystal.", "r²SCAN": 1.0, "HSE06": 1.03, "PBEsol": 0.91}, {"member": "Ca_Ga–v_O(-1)", "note": "The Ga is on or near a site of its own, 1.6 Å from the nearest part of the defect, and has 3 O at 1.87 to 1.91 Å and 1 Ga at 2.53 Å. The empty site of O is of kind 2 of 3, which has 3 Ga at 1.84 to 1.94 Å in the perfect crystal. The site of Ga that holds Ca is of kind 2 of 2, which has 6 O at 1.94 to 2.07 Å in the perfect crystal.", "r²SCAN": -0.59, "HSE06": -0.6, "PBEsol": -0.55}, {"member": "Ge_Ga–v_O(+1)", "note": "The Ga is on or near a site of its own, 1.7 Å from the nearest part of the defect, and has 3 O at 1.84 to 1.87 Å and 1 Ge at 2.58 Å. The empty site of O is of kind 2 of 3, which has 3 Ga at 1.84 to 1.94 Å in the perfect crystal. The site of Ga that holds Ge is of kind 1 of 2, which has 4 O at 1.84 to 1.87 Å in the perfect crystal.", "r²SCAN": 0.4, "HSE06": 0.42, "PBEsol": 0.38}, {"member": "In_Ga–v_O(0)", "note": "The Ga is on or near a site of its own, 1.7 Å from the nearest part of the defect, and has 3 O at 1.86 to 1.91 Å and 1 In at 2.56 Å. The empty site of O is of kind 2 of 3, which has 3 Ga at 1.84 to 1.94 Å in the perfect crystal. The site of Ga that holds In is of kind 1 of 2, which has 4 O at 1.84 to 1.87 Å in the perfect crystal.", "r²SCAN": -0.35, "HSE06": -0.35, "PBEsol": -0.3}, {"member": "Li_Ga–v_O(-2)", "note": "The Ga is on or near a site of its own, 1.6 Å from the nearest part of the defect, and has 3 O at 1.90 to 1.95 Å and 1 Ga at 2.46 Å. The empty site of O is of kind 2 of 3, which has 3 Ga at 1.84 to 1.94 Å in the perfect crystal. The site of Ga that holds Li is of kind 2 of 2, which has 6 O at 1.94 to 2.07 Å in the perfect crystal.", "r²SCAN": -0.98, "HSE06": -1.01, "PBEsol": -0.93}, {"member": "Li_Ga–v_O(0)", "note": "The Ga is on or near a site of its own, 2.2 Å from the nearest part of the defect, and has 5 O at 1.89 to 2.03 Å. The empty site of O is of kind 3 of 3, which has 3 Ga at 1.84 to 1.94 Å in the perfect crystal. The site of Ga that holds Li is of kind 1 of 2, which has 4 O at 1.84 to 1.87 Å in the perfect crystal. Another Ga's initial-state shift in r²SCAN is the other way, -0.40 eV against this one's +0.72.", "r²SCAN": 0.65, "HSE06": 0.69, "PBEsol": 0.63}, {"member": "Mg_Ga–v_O(+1)", "note": "The Ga is on or near a site of its own, 2.3 Å from the nearest part of the defect, and has 5 O at 1.86 to 2.05 Å. The empty site of O is of kind 1 of 3, which has 4 Ga at 1.87 to 2.08 Å in the perfect crystal. The site of Ga that holds Mg is of kind 2 of 2, which has 6 O at 1.94 to 2.08 Å in the perfect crystal.", "r²SCAN": 0.64, "HSE06": 0.66, "PBEsol": 0.65}, {"member": "Mg_Ga–v_O(-1)", "note": "The Ga is on or near a site of its own, 1.6 Å from the nearest part of the defect, and has 3 O at 1.88 to 1.94 Å and 1 Ga at 2.50 Å. The empty site of O is of kind 2 of 3, which has 3 Ga at 1.84 to 1.94 Å in the perfect crystal. The site of Ga that holds Mg is of kind 2 of 2, which has 6 O at 1.94 to 2.07 Å in the perfect crystal.", "r²SCAN": -0.67, "HSE06": -0.69, "PBEsol": -0.63}, {"member": "Sn_Ga–v_O(+1)", "note": "The Ga is on or near a site of its own, 2.1 Å from the nearest part of the defect, and has 5 O at 1.91 to 2.03 Å. The empty site of O is of kind 3 of 3, which has 3 Ga at 1.84 to 1.94 Å in the perfect crystal. The site of Ga that holds Sn is of kind 1 of 2, which has 4 O at 1.84 to 1.87 Å in the perfect crystal.", "r²SCAN": 0.65, "HSE06": 0.69, "PBEsol": 0.65}, {"member": "Zn_Ga–v_O(+1)", "note": "The Ga is on or near a site of its own, 2.2 Å from the nearest part of the defect, and has 5 O at 1.89 to 2.02 Å. The empty site of O is of kind 3 of 3, which has 3 Ga at 1.84 to 1.94 Å in the perfect crystal. The site of Ga that holds Zn is of kind 1 of 2, which has 4 O at 1.84 to 1.87 Å in the perfect crystal.", "r²SCAN": 0.9, "HSE06": 0.94, "PBEsol": 0.88}, {"member": "Zn_Ga–v_O(-1)", "note": "The Ga is on or near a site of its own, 1.6 Å from the nearest part of the defect, and has 3 O at 1.89 to 1.94 Å and 1 Ga at 2.49 Å. The empty site of O is of kind 2 of 3, which has 3 Ga at 1.84 to 1.94 Å in the perfect crystal. The site of Ga that holds Zn is of kind 2 of 2, which has 6 O at 1.94 to 2.07 Å in the perfect crystal.", "r²SCAN": -0.68, "HSE06": -0.7, "PBEsol": -0.65}], "agreement": {"margin": 0.1, "all methods": {"on_each_member's_sign": {"agree": 13, "disagree": 0}, "on_each_pair's_order": {"agree": 67, "disagree": 0, "too_close_to_tell": 11}}, "HSE06 against r²SCAN": {"on_each_member's_sign": {"agree": 13, "disagree": 0}, "on_each_pair's_order": {"agree": 69, "disagree": 0, "too_close_to_tell": 9}, "mean_difference": 0.00846, "mean_absolute_difference_as_percent_of_the_mean_size": 3.8, "mean_absolute_difference_in_changes_between_members_as_percent_of_their_mean_size": 4.0}, "PBEsol against r²SCAN": {"on_each_member's_sign": {"agree": 13, "disagree": 0}, "on_each_pair's_order": {"agree": 67, "disagree": 0, "too_close_to_tell": 11}, "mean_difference": 0.00846, "mean_absolute_difference_as_percent_of_the_mean_size": 4.7, "mean_absolute_difference_in_changes_between_members_as_percent_of_their_mean_size": 5.3}}}]}